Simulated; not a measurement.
{"formula": "BaSrTi2O6", "space_group": "Fm-3m", "property": "relaxed structure and ground state", "method": {"name": "vdW-DF-cx", "program": "VASP 6.6.1", "in_general": "The crystal is relaxed with density functional theory in VASP, a plane-wave PAW code, using vdW-DF-cx, a nonlocal van der Waals functional, with spin. DFT starts from a learned potential's guess (PET-MAD or PET-OMat) where that lies near the starting structure, and from the starting structure too where the guess goes far. A few collinear magnetic orders are tried wherever a moment survives, and the relaxation keeps the starting symmetry unless such an order lowers it. All this is at 0 K, for perfectly ordered crystals, without zero-point energy, spin–orbit coupling or a Hubbard U. VASP gives the energies, forces and stresses, and our own optimiser moves the atoms and the cell, with the stress corrected for the finite cutoff.", "caveats": ["The real crystal has Ba and Sr at random. This is an ordered cubic model of it, in which they alternate."]}, "structure": {"cell": {"a": 7.882}, "sites": [["Ba", "4a", 0, 0, 0], ["Sr", "4b", 0.5, 0.5, 0.5], ["Ti", "8c", 0.25, 0.25, 0.25], ["O", "24d", 0, 0.25, 0.25]], "relaxed_in": "vdW-DF-cx", "starting_structure": "a guess, made by putting Sr on some of the Ba sites of a supercell of BaTiO3", "before_relaxation": {"space_group": "Fm-3m", "cell": {"a": 7.899}, "sites": [["Ba", "4a", 0, 0, 0], ["Sr", "4b", 0.5, 0.5, 0.5], ["Ti", "8c", 0.25, 0.25, 0.25], ["O", "24d", 0, 0.25, 0.25]]}}, "values": {"volume_Å3_per_atom": 12.24, "density_g_per_cm3": 5.65, "formation_energy_eV_per_atom": -3.318, "band_gap_eV": 1.84, "least_direct_gap_eV": 1.84, "magnetic_order": "none"}, "notes_on_the_results": {"notes": ["Relaxed BaSrTi₂O₆: space group Fm-3m, 10 atoms in the primitive cell, 12.24 Å³ per atom, 5.65 g/cm³", "Neighbours: Ba has 12 O at 2.79 Å [BaO₁₂ cuboctahedron]. Sr has 12 O at 2.79 Å [SrO₁₂ cuboctahedron]. Ti has 6 O at 1.97 Å [TiO₆ octahedron]. O has 2 Ti at 1.97 Å (180° apart), 2 Ba at 2.79 Å and 2 Sr at 2.79 Å. The shortest Ba–Ti distance is 3.41 Å, Sr–Ti 3.41 Å, Ba–Sr 3.94 Å and Ti–Ti 3.94 Å.", "Formation energy: −3.318 eV per atom, from bcc Ba (space group Im-3m), fcc Sr (space group Fm-3m), ω-Ti (space group P6/mmm; vdW-DF-cx puts this form 14 meV per atom lower than hcp Ti) and O₂ molecules.", "Magnetism: no moments survive from a start with parallel spins.", "Band gap (vdW-DF-cx): 1.84 eV, direct, at Γ."]}, "run_times": {"this_calculation": ["The learned potential PET-MAD, first guess at the structure, which DFT may not use (10 atoms): 14 s on 4 vCPUs (AMD EPYC).", "VASP, vdW-DF-cx single point, 2 runs (10 atoms): 33 s (4×4×4 k-mesh, spin-polarised, light settings) and 73 s (6×6×6 k-mesh) on 16 vCPUs (AMD EPYC).", "The learned potential PET-OMat, finite-difference Hessian to precondition DFT's relaxation (10 atoms): 13 s on 4 vCPUs (AMD EPYC).", "VASP, vdW-DF-cx relaxation (10 atoms, 4×4×4 k-mesh, 3 steps): 63 s on 16 vCPUs (AMD EPYC).", "VASP, vdW-DF-cx single point with band energies (10 atoms, 4×4×4 k-mesh, bands at 34 k-points): 90 s on 16 vCPUs (AMD EPYC).", "Together these used 71 vCPU-minutes."]}}